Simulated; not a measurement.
{"reaction": "ZrCl4 + Si2Cl6 → Zr(SiCl3)Cl3 + SiCl4", "what": "Silylation in the gas: Cl on Zr changes places with SiCl3 on the Si of Si2Cl6.", "about": "One reaction of two uncharged molecules in the gas. The first is a precursor for atomic layer or chemical vapour deposition, a fragment of one or the product of its earlier exchanges, and the other a co-reactant, etchant, by-product or radical that it may meet. Such reactions run where doses overlap, and are only analogues of those on a surface. The reaction was listed by rule, so the same pair may react faster in another way, and its molecules may never have been made. Each is taken as a monomer, though some, such as BH3 and many of Al's, dimerise. Formulas show which atoms are joined, and no multiple bonds.", "method": {"program": "PySCF 2.15.1, in Gaussian basis sets with density fitting. Elements beyond Kr have scalar-relativistic core potentials, and lighter ones no relativity.", "search": "The learned potential OrbMol-v2 searched each molecule's shapes, conformers and spins. It sought the path from random guesses with the bonds half made, and by drawing the free molecules together, and followed each saddle down on both sides. Isomers of one complex are taken to interconvert freely.", "structures": "The lowest few forms of each molecule and the lowest path's saddles were relaxed in ωB97X-D3(BJ), in def2-TZVP with def2-SVP on C and H. So were that path's intermediates, and the reactants' complex and the deepest one where the potential binds them by over 34 kJ/mol, in one whole spin. That functional also gave the harmonic vibrations (by finite differences), the dipoles, the Mayer bond orders and the Hirshfeld charges, whose free atoms are spherical, spin-restricted Hartree–Fock ones.", "energies": "Single points on those structures in def2-TZVPD, with no counterpoise correction. ωB97M-V is the main method, and each molecule has the spin that is lowest in it. Open shells are unrestricted, and so is a singlet saddle, pair's complex or molecule with a partly filled d shell, where ωB97X-D3(BJ) finds that lower. Those states were tested for stability only in that functional, from which the others start. The d⁰ molecules of Cr, Ru and Os were tested too, unless a doubt says otherwise, but are taken as open shells only where all four functionals prefer that by 8 kJ/mol or more, since exact exchange favours it. Other singlet molecules are restricted and untested. r²SCAN has no exact exchange, and usually puts barriers too low. Spin–orbit coupling is left out, but for the levels of free O, OH and halogen atoms, which are from separate first-order PBE0 runs in our DFT code.", "CCSD(T)": "On restricted Hartree–Fock orbitals with a frozen core, in def2-TZVPP, plus MP2's change on going to def2-QZVPP. It isn't extrapolated to a complete basis. Transition metals' outer s and p shells, and the d shells of Ga to Br and In to I, are correlated in these valence bases with no counterpoise correction, which overbinds their saddles and complexes (by up to 26 kJ/mol, or 39%, in a few tests in MP2).", "thermal_terms": "Ideal gases at 1 bar, of rigid rotors with unscaled harmonic vibrations, each in one conformer. The entropy of modes under about 100 cm⁻¹ is damped by Grimme's formula. All the methods share these terms.", "rates": "Transition-state theory from the free reactants over each saddle, with Eckart's tunnelling. That is in series with their meeting, as hard spheres 5 Å across, and with the products' parting, by detailed balance with such a meeting (or for a single product, with its falling apart at kT/h). They're forward rates, in the limit of high pressure, with any complex in a steady state. An error of 10 kJ/mol changes one eightfold at 300 °C. The shared entropies' error can be tenfold too, and isn't in the spread."}, "known_errors": ["Against measurements on small molecules, ωB97M-V missed three of our five marks. Its reaction enthalpies are off by 7 kJ/mol on average (8%) in 27 cases with no transition metal, which passed, and by 20 (24%) in 14 with one, which missed. Its 16 rates of abstraction are off threefold on average, which passed. Its 12 other rates are off twentyfold, and their changes between like cases by 106%, which missed. The worst are its only two of transition metals: Ti(NMe2)4 with NH3 is ten million times too slow, for no known reason, and Fe(CO)4 with H2, which changes spin, 20,000 times too fast. Its 20 activation energies are off by 7 kJ/mol (42%), which missed. In that order CCSD(T), which lacks that Ti case, is off by 6%, 16%, elevenfold, eightfold and 21%. Four more cases have no calculated rate. Nearly all the rates are of silanes and germanes, and none is of Mo, W, Ru, Rh or Ir, nor of an exchange between centres, a silylation, an addition to an oxo or a transfer of O.", "In 47 random cases with a rate, most of them small, a separate search from other random starts gave one over ten times higher in 1 (2%), by 300,000 times, and over ten times lower in 2.", "DFT refines only the potential's lowest saddle for a stage, unless that fails. "], "molecules": {"ZrCl4": {"spin": "singlet", "reacting_bonds": ["Zr–Cl 2.31 Å, order 1.12"], "charges_e": ["Zr +0.63"], "dipole_D": 0.01, "symmetry_number": 12}, "Si2Cl6": {"spin": "singlet", "reacting_bonds": ["Si–Si 2.31 Å, order 0.90"], "charges_e": ["Si +0.24"], "dipole_D": 0.0, "symmetry_number": 6}, "Zr(SiCl3)Cl3": {"spin": "singlet", "reacting_bonds": ["Zr–Si 2.64 Å, order 0.79"], "charges_e": ["Zr +0.50"], "dipole_D": 1.26, "symmetry_number": 1}, "SiCl4": {"spin": "singlet", "reacting_bonds": ["Si–Cl 2.02 Å, order 1.25"], "charges_e": ["Si +0.34"], "dipole_D": 0.01, "symmetry_number": 12}}, "reaction_enthalpy_at_298_K_kJ_mol": {"ωB97M-V": 93.2, "PW6B95-D3(BJ)": 93.5, "PBE0-D3(BJ)": 100.5, "r²SCAN-D4": 103.0, "CCSD(T)": 99.1, "range": "9.8 kJ/mol, 10% of their mean size", "signs": "agree"}, "of_which_zero_point_kJ_mol": -0.5, "reaction_entropy_at_298_K_J_mol_K": 11.3, "ωB97M-V_reaction_free_energy_at_1_bar_kJ_mol": {"100 °C": 88.8, "200 °C": 87.4, "300 °C": 86.0, "400 °C": 84.4}, "paths": [{"whole_spin": "singlet", "tries": 192, "path": "The lowest found. A lower one may exist.", "stages": [{"saddle_between": "the reactants' complex and the products' complex, by descents in DFT", "imaginary_mode_cm-1": "113i", "enthalpy_over_the_free_reactants_at_298_K_kJ_mol": {"ωB97M-V": 172.1, "PW6B95-D3(BJ)": 152.4, "PBE0-D3(BJ)": 166.5, "r²SCAN-D4": 182.4, "range": "30.0 kJ/mol, 18% of their mean size", "signs": "agree"}, "of_which_zero_point_kJ_mol": 2.8, "entropy_at_298_K_J_mol_K": -187.3, "parting": ["Zr–Cl 2.74 Å, order 0.36", "Si–Si 2.72 Å, order 0.49"], "forming": ["Zr–Si 2.95 Å, order 0.34", "Si–Cl 2.10 Å, order 0.97"], "other_bonds_between_the_two": ["Zr–Cl 2.73 Å, order 0.38", "Zr–Si 3.13 Å, order 0.14", "Zr–Cl 2.79 Å, order 0.32"], "charge_on_the_first_reactants_atoms_e": -0.1, "structure_Å": "Zr 0.00 0.00 0.00; Cl -1.47 1.63 0.76; Cl -1.60 -1.67 -0.36; Cl 1.76 -2.10 -0.13; Cl 0.37 0.32 -2.27; Cl 1.79 2.06 0.14; Si 2.44 0.61 1.53; Cl 2.38 1.60 3.31; Cl 4.38 0.35 0.94; Si 1.52 -1.92 1.96; Cl 3.12 -1.76 3.19; Cl -0.25 -1.02 2.59; Cl 1.00 -3.87 2.30"}]}], "rates": {"°C": [100, 200, 300, 400], "log10_rate_constant_cm3_per_molecule_and_s": {"ωB97M-V": [-40.3, -35.0, -31.5, -29.0], "PW6B95-D3(BJ)": [-37.5, -32.8, -29.7, -27.5], "PBE0-D3(BJ)": [-39.5, -34.4, -31.0, -28.6], "r²SCAN-D4": [-41.7, -36.1, -32.4, -29.8], "range": [4.2, 3.3, 2.7, 2.3]}, "ωB97M-V_log10_chance_per_collision": [-30.6, -25.3, -21.9, -19.4], "ωB97M-V_limited_at_300_°C_by": "a saddle", "ωB97M-V_tunnelling_factor_at_the_highest_saddle": [1.0, 1.0, 1.0, 1.0]}, "notes_on_the_results": {"doubts": ["In the product an atom bridges the metal and a Si (Si–Cl 2.18 Å, order 0.85), which its formula doesn't show."]}, "run_times": ["search over shapes, conformers and spins, with the learned potential OrbMol-v2, 4 runs (5 to 8 atoms): 10 to 23 s each on 4 vCPUs (AMD EPYC, Intel Xeon).", "ωB97X-D3(BJ) relaxations and vibrations, and single points in four functionals, in PySCF, 3 runs (5 to 8 atoms): 105 to 576 s each on 8 vCPUs (AMD EPYC).", "ωB97X-D3(BJ) relaxations and vibrations, and single points in four functionals, in PySCF (8 atoms): 809 s on 16 vCPUs (AMD EPYC).", "search for a reaction's path, with the learned potential OrbMol-v2, 2 runs (13 atoms): 161 to 473 s each on 16 vCPUs (AMD EPYC, Intel Xeon).", "ωB97X-D3(BJ) saddle search and vibrations, and single points in four functionals, in PySCF (13 atoms): 7,896 s on 32 vCPUs (Intel Xeon).", "CCSD(T) in a triple-zeta basis, and MP2 in that and a quadruple-zeta one, in PySCF, 2 runs (5 atoms): 164 to 273 s each on 8 vCPUs (AMD EPYC).", "CCSD(T) in a triple-zeta basis, and MP2 in that and a quadruple-zeta one, in PySCF, 2 runs (8 atoms): 1,452 to 2,451 s each on 16 vCPUs (AMD EPYC)."]}